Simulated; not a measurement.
{"property": "ideal tensile strength", "host": "Ru", "host_structure": "hcp", "load": "tension along [0 0 0 1]", "guest": "Zn on 1 of 16 Ru sites", "cell": "Ru15Zn", "series": ["The ideal strength of hcp Ru in tension along [0 0 0 1], with a guest on 1 of 16 Ru sites", "The ideal strength of hcp Ru in tension along [0 0 0 1], by its share of Zn on Ru sites"], "definition": "The crystal is stretched along [0 0 0 1], which is z, with its atoms and the other five stresses relaxed. The x axis is along [2 -1 -1 0]. The guests form an ordered, neutral superlattice, whether or not so much would dissolve. Its planes of guests can set the peak, so a random solution's strength may be quite different. The ideal strength is the first peak of the true stress against the engineering strain, along a path that keeps the cell's periodicity and the symmetry that the load leaves. It is an upper bound for a crystal with no defects, and real ones usually fail far below it.", "method": "r²SCAN, PBEsol and RPBE each relaxed the crystal and followed its own path, in VASP 6.6.1 (a patched build), in a cell of 16 atoms with 486 k-points and Methfessel–Paxton smearing of 0.2 eV. All values are from plane waves to 600 eV and the PAW datasets Ru_sv_GW and Zn_GW. Stresses were corrected for the basis's Pulay stress. An optimiser of ours relaxed whatever the load's symmetry leaves free, until what was left should change the stress by about 1% or 0.02 GPa, though a point, even the peak, can be some 6% high where the crystal is about to give way. The highest point was then nudged, within that symmetry, and relaxed again more tightly. A fall of under 2% or 0.12 GPa isn't counted as a peak. The peak is the highest calculated point, so its strain can be off by half a step, and its stress can be about 2% low. The runs had no spin. With no load, the cell was also relaxed from a shake, which found nothing over 0.015 eV lower. The pure host that it's compared with was followed in the same supercell, with only the symmetry of the guest's site, so that it too can give way by a soft phonon that those allow. The pure host's path, on its own usual k-mesh, was tested near its highest stress, and further back if it was unstable there. The test took the phonons by finite displacements (Phonopy), at the 18 wavevectors of a supercell of 36 atoms with 216 k-points, and long waves in every direction from the elastic constants under that stress. It misses instabilities at other wavevectors, and any that has healed by that strain. Wavevectors are in the conventional cell's reciprocal vectors. There is no spin–orbit coupling, zero-point motion or temperature.", "known_errors": "Values of this sort haven't been checked against measurements. In a sample of cases, a finer k-mesh with less smearing moved most peaks by under 1%, but several metals' by up to 7%. Where a curve pauses, the mesh can also decide whether that pause counts as the first peak, and so change the value severalfold. Single points in a second code, our DFT code, on the same structures gave most peak stresses within 2%, and all over 1 GPa within 6%. A metal's first slope is less certain than its peak. In tests of a metal with a guest, the finer mesh moved changes from the pure host of under 20% by up to 2 percentage points, so a smaller change means little.", "doubts": ["Some of these results are doubtful; see the notes after them."], "peak_stress_GPa": {"r2SCAN": 31.4, "PBEsol": 34.2, "RPBE": 28.0}, "agreement": "The methods span 6.2 GPa, or 20% of their mean size.", "strain_at_the_peak_percent": {"r2SCAN": 12.5, "PBEsol": 13.8, "RPBE": 12.5}, "how_the_path_ends": {"r2SCAN, PBEsol and RPBE": "The stress passes through a smooth peak."}, "earlier_instability": "Whether a distortion that the path forbids sets in earlier wasn't tested. In r²SCAN, in the pure host, the path becomes unstable at about 7.2% strain and 34.7 GPa, which is 65% of its highest stress of 53.2 in its own cell, by a soft phonon at q = (0, 0.333, 0). So the guest's cell may not reach its peak either.", "pure_host_peak_stress_on_the_same_k_points_GPa": {"r2SCAN": 45.5, "PBEsol": 47.7, "RPBE": 39.8}, "change_from_the_pure_host_percent": {"r2SCAN": -30.9, "PBEsol": -28.3, "RPBE": -29.6}, "agreement_on_the_change": "The methods agree on the sign. They span 2.6 percentage points, or 9% of their mean size.", "unstrained_crystal": {"space_group": "P-6m2 (187)", "conventional_cell_to_which_the_indices_refer_as_a_mean_over_the_supercell": {"r2SCAN": {"a_ang": 2.705, "c_ang": 4.267, "gamma": 120.0}, "PBEsol": {"a_ang": 2.692, "c_ang": 4.254, "gamma": 120.0}, "RPBE": {"a_ang": 2.737, "c_ang": 4.322, "gamma": 120.0}}, "volume_that_the_guest_adds_good_to_about_1_r2SCAN_ang3": 0.4, "structure_r2SCAN": {"cell_ang": [[5.409, 0.0, 0.0], [-2.705, 4.685, 0.0], [0.0, 0.0, 8.534]], "atoms_ang": ["Ru 1.347 0.784 3.229", "Ru 0.000 1.562 5.334", "Ru 1.347 0.784 7.438", "Ru -1.360 3.900 1.067", "Ru 0.000 3.117 3.229", "Ru -1.362 3.898 5.334", "Ru 0.000 3.117 7.438", "Ru 2.705 1.570 1.067", "Ru 4.063 0.784 3.229", "Ru 2.705 1.573 5.334", "Ru 4.063 0.784 7.438", "Ru 1.360 3.900 1.067", "Ru 2.705 3.123 3.197", "Ru 1.362 3.898 5.334", "Ru 2.705 3.123 7.471", "Zn 0.000 1.562 1.067"]}}, "path_r2SCAN": {"columns": ["strain_percent", "stress_GPa", "energy_meV_per_atom", "volume_change_percent", "strain_along_x_percent", "strain_along_y_percent", "the_Ru–Ru_bond_that_stretches_most_ang"], "rows": ["0.0 | -0.01 | 0.0 | 0.0 | 0.0 | 0.0 | 2.64", "1.0 | 4.83 | 2.0 | 0.5 | -0.3 | -0.3 | 2.656", "2.5 | 11.5 | 12.2 | 1.3 | -0.6 | -0.6 | 2.682", "5.0 | 21.1 | 46.2 | 2.7 | -1.1 | -1.1 | 2.731", "7.5 | 27.9 | 96.8 | 4.2 | -1.5 | -1.5 | 2.807", "10.0 | 30.7 | 157.3 | 5.7 | -2.0 | -2.0 | 2.921", "12.5 | 31.4 | 220.2 | 7.1 | -2.4 | -2.4 | 3.026", "15.0 | 31.2 | 282.7 | 8.5 | -2.9 | -2.9 | 3.113", "17.5 | 29.9 | 343.6 | 9.9 | -3.3 | -3.3 | 3.201"]}, "path_PBEsol_strain_percent_and_stress_GPa": "0.0 0.01; 1.0 5.02; 2.5 11.9; 5.0 21.8; 7.5 29.4; 10.0 33.0; 12.5 34.1; 13.8 34.2; 15.0 34.1; 17.5 32.9", "path_RPBE_strain_percent_and_stress_GPa": "0.0 -0.01; 1.0 4.25; 2.5 10.2; 5.0 18.6; 7.5 24.5; 10.0 27.2; 12.5 28.0; 15.0 28.0; 17.5 26.9", "at_the_highest_stress_r2SCAN": {"space_group": "P-6m2 (187)", "stresses_xx_yy_zz_yz_xz_xy_GPa_tension_positive": [0.0, 0.0, 31.4, 0.0, 0.0, 0.0], "bonds_in_the_cell_with_their_lengths_unstrained_and_here_ang": ["6 Ru–Ru: 2.64 to 3.03", "6 Ru–Zn: 2.66 to 3.02", "12 Ru–Ru: 2.67 to 3.01", "6 Ru–Ru: 2.62 to 2.67", "12 Ru–Ru: 2.63 to 2.68", "6 Ru–Ru: 2.64 to 2.66", "3 Ru–Ru: 2.69 to 2.68", "5 more sets", "6 Ru–Ru: 2.72 to 2.64", "3 Ru–Ru: 2.68 to 2.58", "3 Ru–Ru: 2.72 to 2.60"], "structure": {"cell_ang": [[5.277, 0.0, 0.0], [-2.639, 4.57, 0.0], [0.0, 0.0, 9.601]], "atoms_ang": ["Ru 1.318 0.762 3.805", "Ru 0.000 1.523 6.001", "Ru 1.318 0.762 8.197", "Ru -1.300 3.820 1.200", "Ru 0.000 3.046 3.805", "Ru -1.350 3.791 6.001", "Ru 0.000 3.046 8.197", "Ru 2.639 1.501 1.200", "Ru 3.959 0.762 3.805", "Ru 2.639 1.559 6.001", "Ru 3.959 0.762 8.197", "Ru 1.300 3.820 1.200", "Ru 2.639 3.047 3.366", "Ru 1.350 3.791 6.001", "Ru 2.639 3.047 8.636", "Zn 0.000 1.523 1.200"]}}, "notes_on_the_results": {"doubts": ["At the highest stress, r²SCAN has a state with moments of up to 0.4 μB that is 6.9 meV an atom lower. On the same structure its stress is about 31.1 GPa, against 31.4 without spin."]}, "run_times": ["r²SCAN relaxation of the crystal, in VASP, 2 runs (2 atoms): 38 to 491 s each on 16 vCPUs (AMD EPYC).", "r²SCAN relaxations of the crystal with its guest, in VASP (16 atoms): 3,347 s on 32 vCPUs (AMD EPYC).", "r²SCAN relaxations along the path, in VASP, 12 runs (16 atoms): 1,117 to 1,897 s each on 32 vCPUs (AMD EPYC, Intel Xeon).", "r²SCAN relaxations along the path, in VASP (2 atoms): 994 s on 16 vCPUs (AMD EPYC).", "r²SCAN phonons and stiffness of the unstrained crystal, in VASP (36 atoms): 9,406 s on 32 vCPUs (AMD EPYC).", "r²SCAN phonons and stiffness of the strained crystal, in VASP, 4 runs (36 atoms): 5,567 to 13,178 s each on 32 vCPUs (AMD EPYC, Intel Xeon).", "r²SCAN relaxation of the crystal, in VASP (16 atoms): 401 s on 32 vCPUs (Intel Xeon).", "r²SCAN single point at the peak, and a trial of moments, in VASP (16 atoms): 1,352 s on 32 vCPUs (AMD EPYC).", "PBEsol relaxation of the crystal, in VASP, 2 runs (16 atoms): 425 to 686 s each on 32 vCPUs (AMD EPYC, Intel Xeon).", "PBEsol relaxations along the path, in VASP, 9 runs (16 atoms): 801 to 1,646 s each on 32 vCPUs (AMD EPYC, Intel Xeon).", "RPBE relaxation of the crystal, in VASP, 2 runs (16 atoms): 313 to 863 s each on 32 vCPUs (AMD EPYC).", "RPBE relaxations along the path, in VASP, 8 runs (16 atoms): 1,304 to 1,871 s each on 32 vCPUs (AMD EPYC, Intel Xeon)."]}